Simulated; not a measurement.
{"reaction": "MoCp2Cl2 + H → MoCp2Cl + HCl", "what": "Abstraction in the gas: H takes Cl from Mo.", "abbreviations": {"Cp": "cyclopentadienyl, C5H5"}, "about": "One reaction of two uncharged molecules in the gas. The first is a precursor for atomic layer or chemical vapour deposition, a fragment of one or the product of its earlier exchanges, and the other a co-reactant, etchant, by-product or radical that it may meet. Such reactions run where doses overlap, and are only analogues of those on a surface. The reaction was listed by rule, so the same pair may react faster in another way, and its molecules may never have been made. Each is taken as a monomer, though some, such as BH3 and many of Al's, dimerise. Formulas show which atoms are joined, and no multiple bonds.", "method": {"program": "PySCF 2.15.1, in Gaussian basis sets with density fitting. Elements beyond Kr have scalar-relativistic core potentials, and lighter ones no relativity.", "search": "The learned potential OrbMol-v2 searched each molecule's shapes, conformers and spins. It sought the path from random guesses with the bonds half made, and by drawing the free molecules together, and followed each saddle down on both sides. Isomers of one complex are taken to interconvert freely.", "structures": "The lowest few forms of each molecule and the lowest path's saddles were relaxed in ωB97X-D3(BJ), in def2-TZVP with def2-SVP on C and H. So were that path's intermediates, and the reactants' complex and the deepest one where the potential binds them by over 34 kJ/mol, in one whole spin. That functional also gave the harmonic vibrations (by finite differences), the dipoles, the Mayer bond orders and the Hirshfeld charges, whose free atoms are spherical, spin-restricted Hartree–Fock ones.", "energies": "Single points on those structures in def2-TZVPD, with no counterpoise correction. ωB97M-V is the main method, and each molecule has the spin that is lowest in it. Open shells are unrestricted, and so is a singlet saddle, pair's complex or molecule with a partly filled d shell, where ωB97X-D3(BJ) finds that lower. Those states were tested for stability only in that functional, from which the others start. The d⁰ molecules of Cr, Ru and Os were tested too, unless a doubt says otherwise, but are taken as open shells only where all four functionals prefer that by 8 kJ/mol or more, since exact exchange favours it. Other singlet molecules are restricted and untested. r²SCAN has no exact exchange, and usually puts barriers too low. Spin–orbit coupling is left out, but for the levels of free O, OH and halogen atoms, which are from separate first-order PBE0 runs in our DFT code.", "thermal_terms": "Ideal gases at 1 bar, of rigid rotors with unscaled harmonic vibrations, each in one conformer. The entropy of modes under about 100 cm⁻¹ is damped by Grimme's formula. All the methods share these terms."}, "known_errors": ["Against measurements on small molecules, ωB97M-V missed three of our five marks. Its reaction enthalpies are off by 7 kJ/mol on average (8%) in 27 cases with no transition metal, which passed, and by 20 (24%) in 14 with one, which missed. Its 16 rates of abstraction are off threefold on average, which passed. Its 12 other rates are off twentyfold, and their changes between like cases by 106%, which missed. The worst are its only two of transition metals: Ti(NMe2)4 with NH3 is ten million times too slow, for no known reason, and Fe(CO)4 with H2, which changes spin, 20,000 times too fast. Its 20 activation energies are off by 7 kJ/mol (42%), which missed. In that order CCSD(T), which lacks that Ti case, is off by 6%, 16%, elevenfold, eightfold and 21%. Four more cases have no calculated rate. Nearly all the rates are of silanes and germanes, and none is of Mo, W, Ru, Rh or Ir, nor of an exchange between centres, a silylation, an addition to an oxo or a transfer of O.", "In 47 random cases with a rate, most of them small, a separate search from other random starts gave one over ten times higher in 1 (2%), by 300,000 times, and over ten times lower in 2.", "DFT refines only the potential's lowest saddle for a stage, unless that fails. "], "molecules": {"MoCp2Cl2": {"spin": "singlet", "reacting_bonds": ["Mo–Cl 2.44 Å, order 0.91"], "charges_e": ["Mo +0.50"], "dipole_D": 7.45, "symmetry_number": 1}, "H": {"spin": "doublet", "dipole_D": 0.0, "symmetry_number": 1}, "MoCp2Cl": {"spin": "doublet", "charges_e": ["Mo +0.41"], "dipole_D": 4.37, "symmetry_number": 2}, "HCl": {"spin": "singlet", "reacting_bonds": ["H–Cl 1.28 Å, order 0.99"], "dipole_D": 1.26, "symmetry_number": 1}}, "reaction_enthalpy_at_298_K_kJ_mol": {"ωB97M-V": -150.3, "PW6B95-D3(BJ)": -140.6, "PBE0-D3(BJ)": -139.7, "r²SCAN-D4": -135.6, "range": "14.7 kJ/mol, 10% of their mean size", "signs": "agree"}, "of_which_zero_point_kJ_mol": 9.6, "ωB97M-V_reaction_free_energy_at_1_bar_kJ_mol": {"100 °C": -164.5, "200 °C": -167.9, "300 °C": -171.1, "400 °C": -174.1}, "paths": [{"whole_spin": "doublet", "tries": 212, "path": "The lowest found, which DFT didn't confirm whole, so it has no rate. A lower one may exist.", "stages": [{"no_saddle_in_DFT": "The potential has one between the reactants' complex and the products' complex. DFT converged no saddle from it.", "electronic_energy_of_the_potentials_saddle_over_the_free_reactants_kJ_mol": {"ωB97M-V": 28.7, "PW6B95-D3(BJ)": 22.5, "PBE0-D3(BJ)": 22.7, "r²SCAN-D4": 10.7, "range": "18.0 kJ/mol, 85% of their mean size", "signs": "agree"}}], "lowest_complexes_found": [{"what": "the products' complex", "enthalpy_over_the_free_reactants_at_298_K_kJ_mol": {"ωB97M-V": -180.6, "PW6B95-D3(BJ)": -170.3, "PBE0-D3(BJ)": -172.6, "r²SCAN-D4": -166.7, "range": "13.9 kJ/mol, 8% of their mean size", "signs": "agree"}, "entropy_at_298_K_J_mol_K": -84.6, "parting": ["Mo–Cl 3.96 Å, order 0.05"], "forming": ["H–Cl 1.30 Å, order 0.89"], "charge_on_the_first_reactants_atoms_e": -0.1, "spin_on_them": 1.0}]}], "run_times": ["search over shapes, conformers and spins, with the learned potential OrbMol-v2, 3 runs (2 to 23 atoms): 10 to 329 s each on 4 vCPUs (AMD EPYC).", "ωB97X-D3(BJ) relaxations and vibrations, and single points in four functionals, in PySCF (23 atoms): 3,498 s on 16 vCPUs (Intel Xeon).", "ωB97X-D3(BJ) relaxations and vibrations, and single points in four functionals, in PySCF, 2 runs (1 to 2 atoms): 3 to 8 s each on 4 vCPUs (AMD EPYC).", "ωB97X-D3(BJ) relaxations and vibrations, and single points in four functionals, in PySCF (22 atoms): 5,822 s on 8 vCPUs (Intel Xeon).", "search for a reaction's path, with the learned potential OrbMol-v2, 2 runs (24 atoms): 1,027 to 1,421 s each on 16 vCPUs (AMD EPYC).", "ωB97X-D3(BJ) saddle search and vibrations, and single points in four functionals, in PySCF (24 atoms): 17,163 s on 16 vCPUs (AMD EPYC).", "ωB97X-D3(BJ) relaxation of a complex, its vibrations, and single points in four functionals, in PySCF (24 atoms): 4,751 s on 16 vCPUs (AMD EPYC)."]}